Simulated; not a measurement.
{"reaction": "MoO2I2 + CH3 → MoO2I + CH3I", "what": "Abstraction in the gas: CH3 takes I from Mo.", "about": "One reaction of two uncharged molecules in the gas. The first is a precursor for atomic layer or chemical vapour deposition, a fragment of one or the product of its earlier exchanges, and the other a co-reactant, etchant, by-product or radical that it may meet. Such reactions run where doses overlap, and are only analogues of those on a surface. The reaction was listed by rule, so the same pair may react faster in another way, and its molecules may never have been made. Each is taken as a monomer, though some, such as BH3 and many of Al's, dimerise. Formulas show which atoms are joined, and no multiple bonds.", "method": {"program": "PySCF 2.15.1, in Gaussian basis sets with density fitting. Elements beyond Kr have scalar-relativistic core potentials, and lighter ones no relativity.", "search": "The learned potential OrbMol-v2 searched each molecule's shapes, conformers and spins. It sought the path from random guesses with the bonds half made, and by drawing the free molecules together, and followed each saddle down on both sides. Isomers of one complex are taken to interconvert freely.", "structures": "The lowest few forms of each molecule and the lowest path's saddles were relaxed in ωB97X-D3(BJ), in def2-TZVP with def2-SVP on C and H. So were that path's intermediates, and the reactants' complex and the deepest one where the potential binds them by over 34 kJ/mol, in one whole spin. That functional also gave the harmonic vibrations (by finite differences), the dipoles, the Mayer bond orders and the Hirshfeld charges, whose free atoms are spherical, spin-restricted Hartree–Fock ones.", "energies": "Single points on those structures in def2-TZVPD, with no counterpoise correction. ωB97M-V is the main method, and each molecule has the spin that is lowest in it. Open shells are unrestricted, and so is a singlet saddle, pair's complex or molecule with a partly filled d shell, where ωB97X-D3(BJ) finds that lower. Those states were tested for stability only in that functional, from which the others start. The d⁰ molecules of Cr, Ru and Os were tested too, unless a doubt says otherwise, but are taken as open shells only where all four functionals prefer that by 8 kJ/mol or more, since exact exchange favours it. Other singlet molecules are restricted and untested. r²SCAN has no exact exchange, and usually puts barriers too low. Spin–orbit coupling is left out, but for the levels of free O, OH and halogen atoms, which are from separate first-order PBE0 runs in our DFT code.", "CCSD(T)": "On restricted Hartree–Fock orbitals with a frozen core, in def2-TZVPP, plus MP2's change on going to def2-QZVPP. It isn't extrapolated to a complete basis. Transition metals' outer s and p shells, and the d shells of Ga to Br and In to I, are correlated in these valence bases with no counterpoise correction, which overbinds their saddles and complexes (by up to 26 kJ/mol, or 39%, in a few tests in MP2).", "thermal_terms": "Ideal gases at 1 bar, of rigid rotors with unscaled harmonic vibrations, each in one conformer. The entropy of modes under about 100 cm⁻¹ is damped by Grimme's formula. All the methods share these terms.", "rates": "Transition-state theory from the free reactants over each saddle, with Eckart's tunnelling. That is in series with their meeting, as hard spheres 5 Å across, and with the products' parting, by detailed balance with such a meeting (or for a single product, with its falling apart at kT/h). They're forward rates, in the limit of high pressure, with any complex in a steady state. An error of 10 kJ/mol changes one eightfold at 300 °C. The shared entropies' error can be tenfold too, and isn't in the spread."}, "known_errors": ["Against measurements on small molecules, ωB97M-V missed three of our five marks. Its reaction enthalpies are off by 7 kJ/mol on average (8%) in 27 cases with no transition metal, which passed, and by 20 (24%) in 14 with one, which missed. Its 16 rates of abstraction are off threefold on average, which passed. Its 12 other rates are off twentyfold, and their changes between like cases by 106%, which missed. The worst are its only two of transition metals: Ti(NMe2)4 with NH3 is ten million times too slow, for no known reason, and Fe(CO)4 with H2, which changes spin, 20,000 times too fast. Its 20 activation energies are off by 7 kJ/mol (42%), which missed. In that order CCSD(T), which lacks that Ti case, is off by 6%, 16%, elevenfold, eightfold and 21%. Four more cases have no calculated rate. Nearly all the rates are of silanes and germanes, and none is of Mo, W, Ru, Rh or Ir, nor of an exchange between centres, a silylation, an addition to an oxo or a transfer of O.", "In 47 random cases with a rate, most of them small, a separate search from other random starts gave one over ten times higher in 1 (2%), by 300,000 times, and over ten times lower in 2.", "DFT refines only the potential's lowest saddle for a stage, unless that fails. "], "molecules": {"MoO2I2": {"spin": "singlet", "reacting_bonds": ["Mo–I 2.57 Å, order 1.12"], "charges_e": ["Mo +0.75"], "dipole_D": 1.74, "symmetry_number": 2}, "CH3": {"spin": "doublet", "dipole_D": 0.0, "symmetry_number": 6}, "MoO2I": {"spin": "doublet", "charges_e": ["Mo +0.79"], "dipole_D": 2.28, "symmetry_number": 1}, "CH3I": {"spin": "singlet", "reacting_bonds": ["C–I 2.12 Å, order 1.05"], "charges_e": ["C -0.12"], "dipole_D": 1.64, "symmetry_number": 3}}, "reaction_enthalpy_at_298_K_kJ_mol": {"ωB97M-V": 26.5, "PW6B95-D3(BJ)": 43.1, "PBE0-D3(BJ)": 48.3, "r²SCAN-D4": 75.4, "CCSD(T)": 48.6, "range": "48.9 kJ/mol, 101% of their mean size", "signs": "agree"}, "of_which_zero_point_kJ_mol": 14.6, "reaction_entropy_at_298_K_J_mol_K": 24.9, "ωB97M-V_reaction_free_energy_at_1_bar_kJ_mol": {"100 °C": 17.1, "200 °C": 14.9, "300 °C": 12.9, "400 °C": 11.0}, "paths": [{"whole_spin": "doublet", "tries": 264, "path": "The lowest found. A lower one may exist.", "stages": [{"saddle_between": "the reactants' complex and an intermediate with both the old and the new bonds, by descents in DFT", "imaginary_mode_cm-1": "384i", "enthalpy_over_the_free_reactants_at_298_K_kJ_mol": {"ωB97M-V": 24.7, "PW6B95-D3(BJ)": 9.7, "PBE0-D3(BJ)": 8.9, "r²SCAN-D4": 11.1, "CCSD(T)": 25.5, "range": "16.6 kJ/mol, 104% of their mean size", "signs": "agree"}, "of_which_zero_point_kJ_mol": 8.1, "entropy_at_298_K_J_mol_K": -124.3, "parting": ["Mo–I 2.55 Å, order 1.11"], "forming": ["C–I 2.70 Å, order 0.33"], "charge_on_the_first_reactants_atoms_e": -0.05, "spin_on_them": 0.32, "structure_Å": "Mo 0.00 0.00 0.00; I 1.96 1.19 -1.20; I -1.41 1.71 1.26; O -0.97 -0.76 -1.12; O 0.60 -1.11 1.09; C -3.26 0.01 2.25; H -3.59 -0.42 1.30; H -3.94 0.70 2.74; H -2.60 -0.59 2.88"}], "lowest_complexes_found": [{"what": "an intermediate with both the old and the new bonds", "enthalpy_over_the_free_reactants_at_298_K_kJ_mol": {"ωB97M-V": -57.5, "PW6B95-D3(BJ)": -43.2, "PBE0-D3(BJ)": -40.9, "r²SCAN-D4": -4.9, "range": "52.6 kJ/mol, 144% of their mean size", "signs": "agree"}, "entropy_at_298_K_J_mol_K": -125.8, "parting": ["Mo–I 2.69 Å, order 0.63"], "forming": ["C–I 2.12 Å, order 1.01"], "charge_on_the_first_reactants_atoms_e": -0.13, "spin_on_them": 0.98}, {"what": "the reactants' complex", "enthalpy_over_the_free_reactants_at_298_K_kJ_mol": {"ωB97M-V": -17.0, "PW6B95-D3(BJ)": -2.3, "PBE0-D3(BJ)": 3.1, "r²SCAN-D4": 17.0, "range": "34.0 kJ/mol, 345% of their mean size", "signs": "differ"}, "entropy_at_298_K_J_mol_K": -121.0, "parting": ["Mo–I 2.57 Å, order 1.13"], "forming": ["C–I 3.87 Å, order 0.00"], "other_bonds_between_the_two": ["Mo–C 2.09 Å, order 1.08"], "charge_on_the_first_reactants_atoms_e": 0.08, "spin_on_them": 1.0}]}], "rates": {"°C": [100, 200, 300, 400], "log10_rate_constant_cm3_per_molecule_and_s": {"ωB97M-V": [-16.5, -15.7, -15.2, -14.8], "PW6B95-D3(BJ)": [-14.7, -14.1, -13.8, -13.6], "PBE0-D3(BJ)": [-15.2, -14.1, -13.8, -13.6], "r²SCAN-D4": [-18.9, -16.6, -15.2, -14.3], "CCSD(T)": [-16.6, -15.8, -15.2, -14.8], "range": [4.2, 2.5, 1.4, 1.2]}, "ωB97M-V_log10_chance_per_collision": [-7.2, -6.5, -6.0, -5.7], "ωB97M-V_limited_at_300_°C_by": "a saddle", "ωB97M-V_tunnelling_factor_at_the_highest_saddle": [1.0, 1.0, 1.0, 1.0]}, "doubts": ["Some of these results are doubtful; see the notes after them."], "notes_on_the_results": {"doubts": ["In DFT the doublet path stops at an intermediate, and the rest of the way wasn't followed, so a higher saddle may have been missed."]}, "run_times": ["search over shapes, conformers and spins, with the learned potential OrbMol-v2, 4 runs (4 to 5 atoms): 12 to 18 s each on 4 vCPUs (AMD EPYC).", "ωB97X-D3(BJ) relaxations and vibrations, and single points in four functionals, in PySCF (5 atoms): 438 s on 8 vCPUs (AMD EPYC).", "ωB97X-D3(BJ) relaxations and vibrations, and single points in four functionals, in PySCF, 2 runs (4 to 5 atoms): 17 to 64 s each on 4 vCPUs (AMD EPYC).", "ωB97X-D3(BJ) relaxations and vibrations, and single points in four functionals, in PySCF (4 atoms): 419 s on 16 vCPUs (AMD EPYC).", "search for a reaction's path, with the learned potential OrbMol-v2, 2 runs (9 atoms): 119 to 339 s each on 16 vCPUs (AMD EPYC).", "ωB97X-D3(BJ) saddle search and vibrations, and single points in four functionals, in PySCF (9 atoms): 2,943 s on 8 vCPUs (AMD EPYC).", "ωB97X-D3(BJ) relaxation of a complex, its vibrations, and single points in four functionals, in PySCF, 2 runs (9 atoms): 1,231 to 1,536 s each on 8 vCPUs (AMD EPYC).", "CCSD(T) in a triple-zeta basis, and MP2 in that and a quadruple-zeta one, in PySCF (9 atoms): 10,157 s on 32 vCPUs (AMD EPYC).", "CCSD(T) in a triple-zeta basis, and MP2 in that and a quadruple-zeta one, in PySCF, 2 runs (4 to 5 atoms): 1,362 to 1,999 s each on 8 vCPUs (AMD EPYC).", "CCSD(T) in a triple-zeta basis, and MP2 in that and a quadruple-zeta one, in PySCF, 2 runs (4 to 5 atoms): 11 to 54 s each on 4 vCPUs (AMD EPYC)."]}